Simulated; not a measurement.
{"series": "F in place of O, at charge +1, at the grain boundaries of HfO2 (monoclinic)", "what_changes": "the boundary", "about": "These values are gathered from the members' own records, and the series may have further members that aren't given here. A pair of members is compared in the methods that have both. The methods disagree on it if two put it in opposite orders, each by more than any stated margin, and it's otherwise too close to tell if one is within that margin. Signs are counted likewise. A percentage is null where the mean size is within the margin. Agreement between methods doesn't show that they're right.", "quantities": [{"quantity": "segregation energy, in eV: the guest's lowest form at the boundary less its lowest in the bulk, so negative where it's bound", "methods_and_checks": ["r²SCAN relaxations, from a learned potential's search, with the other methods as single points on those structures, scaled to their own lattices. They're at 0 K, with one guest in a small periodic cell. DD-PBE0 is the dielectric-dependent hybrid, with 22.0% of exact exchange, from r²SCAN's ε∞ of the crystal. A guest is kept to its named sort of site, in the bulk too, though it may prefer another. In our tests on 5 cases in oxides, twice the area moved the lowest segregation energy by 0.07 eV on average (12% of the mean size, and at most 0.29 eV). Harder searches on other potentials found a form over 0.05 eV lower, in the bulk or at the boundary, in none of 12 random cases. Our segregation energies in oxides have no lab check, as we found no usable measurement."], "members": [{"member": "(100) twin boundary", "r²SCAN": -0.02, "HSE06": -0.02, "DD-PBE0": -0.02, "PBEsol": -0.02}, {"member": "(101) twin boundary", "r²SCAN": -0.18, "HSE06": -0.19, "DD-PBE0": -0.19, "PBEsol": -0.15}], "agreement": {"margin": 0.05, "all methods": {"on_each_member's_sign": {"agree": 1, "disagree": 0, "too_close_to_tell": 1}, "on_each_pair's_order": {"agree": 1, "disagree": 0}}, "HSE06 against r²SCAN": {"on_each_member's_sign": {"agree": 1, "disagree": 0, "too_close_to_tell": 1}, "on_each_pair's_order": {"agree": 1, "disagree": 0}, "mean_difference": -0.005, "mean_absolute_difference_as_percent_of_the_mean_size": 5.0, "mean_absolute_difference_in_changes_between_members_as_percent_of_their_mean_size": 6.3}, "DD-PBE0 against r²SCAN": {"on_each_member's_sign": {"agree": 1, "disagree": 0, "too_close_to_tell": 1}, "on_each_pair's_order": {"agree": 1, "disagree": 0}, "mean_difference": -0.005, "mean_absolute_difference_as_percent_of_the_mean_size": 5.0, "mean_absolute_difference_in_changes_between_members_as_percent_of_their_mean_size": 6.3}, "PBEsol against r²SCAN": {"on_each_member's_sign": {"agree": 1, "disagree": 0, "too_close_to_tell": 1}, "on_each_pair's_order": {"agree": 1, "disagree": 0}, "mean_difference": 0.015, "mean_absolute_difference_as_percent_of_the_mean_size": 15.0, "mean_absolute_difference_in_changes_between_members_as_percent_of_their_mean_size": 18.8}}}]}